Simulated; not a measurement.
{"property": "local vibrational modes of a defect", "host": "cubic BN", "formula": "BN", "defect": "C on a site of B paired with an interstitial H", "symbol": "C_B–H_i", "charge": "0", "space_group_of_the_host": "F-43m", "series": ["Local modes of an interstitial H paired with another defect, in cubic BN", "Local modes of C_B–H_i in cubic BN, by charge", "Local modes of C_B–H_i(0) across hosts"], "method": "Every value is calculated by DFT, and not measured, in the plane-wave PAW program VASP 6.6.1, and is in the meta-GGA r²SCAN unless it's under another method's name. The cell has 96 sites, on the lattice of r²SCAN in our DFT code, with one mean-value k-point, a cutoff of 500 eV and the PAW files B_GW, C_GW_new, H_GW and N_GW_new. Each run began with a rough one in PBEsol. The form and spin that it starts from were the lowest at this charge in HSE06, in a search of many sites, shapes and spins in our DFT code, on an earlier build, in which this charge is stable for some Fermi levels. That leaves out states whose carrier spreads into the host's bands. Such a search misses a lower form in about 4% of cases. r²SCAN relaxed that start, and moved each light atom (H#2 and C#1) by ±0.02 Å along three axes. The other force constants began as the perfect supercell's in r²SCAN, with guessed springs for new bonds. Those that a local mode needs were then calculated, by further moves along it, until at least 95% of it lay along calculated moves. That analysis is by our own code. To compare methods, the screened hybrid HSE06 and the GGAs PBEsol and RPBE were each set to relax the defect in that cell, and to move it there along the highest of those modes, up to three (only the highest of a degenerate set), allowing for a small change in their shape. All keep that one lattice. Each method's own would change its values. A stretch's anharmonic levels solve Schrödinger's equation on r²SCAN's curve along that mode alone. That leaves out its coupling to bends, rotation and the neighbours' own motion, which matters most for H between two atoms or in a strong hydrogen bond. There is no dispersion term, spin–orbit coupling, temperature or zero-point expansion of the lattice.", "lab_check": "For modes of H, r²SCAN passed a check against 43 measured lines, mostly stretches, in Si, Ge, III–V and II–VI compounds and oxides. Taking the anharmonic fundamental where one is given, it was 3.3% off on average and 12% at worst, and its changes between defects in one host were 15% off, with the right sign in all 61 that were over 3%. Ten of those stretches have only a harmonic value, which was 5% too high on average. With the same anharmonic shifts, HSE06 was about 4% off (mostly too high), PBEsol 6% (mostly too low) and RPBE 3%. For modes of heavier atoms, r²SCAN passed a check against 45 measured lines in semiconductors, with none in an oxide. It found no mode for one. Its harmonic values of the rest were 2.0% off on average and 9% at worst, and its changes between defects in one host were 8% off, with the right sign in 269 of the 270 that were over 3%. HSE06 was about 2% off, and PBEsol and RPBE 3 to 4% too low. Over both H and heavier atoms, 45 isotope shifts were 4.6% off. Most of the measured lines were read in abstracts, reviews and tables, and no mode in a gap of the host's bands was among them.", "known_error": "In 95 defects in oxides, nitrides and other crystals with wide gaps, a cell of about twice this size changed local modes by 0.5% on average and 2.6% at most, but for one that relaxed otherwise. A 2×2×2 k-mesh changed those of about 120 defects by 0.2% on average and 3% at most. Harder PAW files at 950 eV changed 115 defects' modes by 0.5% on average and 7% at most. Moving every atom changed three defects' by at most 0.2%. A mode near a band's edge can count as local in one cell and not in another, and one can be missed if it's weakly localised, above all in a gap, or if it lies mostly on a displaced neighbour. Under 1,000 cm⁻¹ HSE06's values, which come from its forces, are now and then rough. ", "definitions": "A local mode here lies outside the perfect crystal's phonon bands (over 1% above their top, or in a gap and 2.5% clear of them), and has at least 30% of its kinetic energy on the light atoms and their neighbours. The defect's other atoms may have modes of their own, which are given apart, and only where they were calculated and lie over 2% above the bands. The point group is that of the atoms within about 3 Å of the defect, to 0.05 Å. Modes that it makes degenerate are given as one, at their mean, since the cell's shape and its k-points can split them, and can lower the point group too. Wavenumbers are harmonic unless they're called anharmonic, and are for each element's commonest isotope. Whether a mode shows in infrared absorption or Raman scattering isn't calculated. A light atom's force constants and own wavenumbers are with every other atom held, along its three principal axes, and aren't lines of a spectrum. Its quartiles are those of the wavenumbers among which its kinetic energy along that axis is shared once all atoms move. Inside the host's bands these are rough, since they rest mostly on the perfect crystal's force constants, and are no sharp lines. A small v is a vacancy.", "structure_in_r²SCAN": {"shape": "One C lies 0.37 Å from a 4-fold site of B, with 1 H at 1.07 Å and 3 N at 1.47 to 1.48 Å. One H lies between the sites, with 1 C at 1.07 Å and 1 N at 1.26 Å. Those two atoms are 1.07 Å apart.", "point_group": "C3v", "atoms_Å": {"C#1": "0.000 0.000 0.000", "H#2": "0.618 0.621 0.620", "N#3": "1.365 1.332 1.351", "N#4": "-0.732 1.037 -0.745", "N#5": "-0.729 -0.745 1.042", "N#6": "1.048 -0.742 -0.734"}, "largest_force_left_eV/Å": 0.003}, "electrons_in_r²SCAN": {"net_spin_μB": 0, "least_gap_within_one_spin_at_the_k_point_eV": 3.23, "energies_of_other_net_spins_above_it_unrelaxed_eV": {"2 μB": 3.45}}, "top_of_the_host's_phonon_bands_in_r²SCAN": "1312 cm⁻¹, from the force constants of a perfect cell of 216 sites. Those lack the long-range field of the longest longitudinal optical waves, which may lie higher, or in a gap. Without that field a gap among the optical bands can also close, and a mode in it then isn't listed.", "local_modes": [{"r²SCAN_wavenumber_cm⁻¹": 2807, "degeneracy": 1, "lies": "114% above the host's phonon bands", "motion": "It mainly stretches C#1–H#2.", "shares_of_its_kinetic_energy": {"H#2": 0.94, "C#1": 0.05}, "moves_for_a_longest_of_1": {"C#1": "-0.04 -0.04 -0.04", "H#2": "0.57 0.59 0.58"}, "changes_of_bonds_with_those_moves": {"C#1–H#2": 1.07, "H#2–N#3": -1.0}, "direction_of_H#2's_move": "1° from a ⟨111⟩ direction", "isotopes_in_r²SCAN": [{"change": "D in place of H at H#2", "wavenumber_cm⁻¹": 2055, "shift_cm⁻¹": -751.9, "ratio_of_H's_to_D's": 1.366}, {"change": "¹³C in place of ¹²C at C#1", "wavenumber_cm⁻¹": 2802, "shift_cm⁻¹": -5.2}], "anharmonic_in_r²SCAN": {"fundamental_cm⁻¹": "not given, as the stretch pulls on the neighbours too hard for one coordinate to describe it, which makes its harmonic value rough too", "change_in_C#1–H#2_in_Å_and_energy_in_eV": ["-0.287 2.414", "-0.143 0.405", "0.000 0.000", "0.143 0.210", "0.287 0.738", "0.430 1.891"]}, "by_method_cm⁻¹": {"r²SCAN": 2807, "HSE06": 2801, "PBEsol": 2609, "RPBE": 2709}, "methods'_range_as_%_of_their_mean": 7.2}, {"r²SCAN_wavenumber_cm⁻¹": 1587, "degeneracy": 2, "split_in_this_cell_into_cm⁻¹": [1592, 1582], "lies": "21% above the host's phonon bands", "motion": "H#2 moves across its bonds to C#1 and N#3: a bend, or wag.", "shares_of_its_kinetic_energy": {"H#2": 0.91, "C#1": 0.02}, "isotopes_in_r²SCAN": [{"change": "D in place of H at H#2", "no_value": "It then mixes with other modes, or no longer counts as local."}, {"change": "¹³C in place of ¹²C at C#1", "wavenumber_cm⁻¹": 1586, "shift_cm⁻¹": -1.2}], "by_method_cm⁻¹": {"r²SCAN": 1592, "HSE06": 1593, "PBEsol": 1511, "RPBE": 1544}, "methods'_range_as_%_of_their_mean": 5.3}], "light_atoms_in_r²SCAN": [{"atom": "H#2", "neighbours_Å": {"C#1": 1.073, "N#3": 1.265}, "angle_between_them_°": 179, "principal_axes": [{"axis": "-0.57 -0.59 -0.58", "force_constant_eV/Å²": 27.6, "own_wavenumber_cm⁻¹": 2729, "quartiles_cm⁻¹": [2810, 2810, 2810]}, {"axis": "0.03 -0.71 0.70", "force_constant_eV/Å²": 8.74, "own_wavenumber_cm⁻¹": 1536, "quartiles_cm⁻¹": [1590, 1590, 1590]}, {"axis": "-0.82 0.38 0.42", "force_constant_eV/Å²": 8.61, "own_wavenumber_cm⁻¹": 1525, "quartiles_cm⁻¹": [1580, 1580, 1580]}], "harmonic_zero_point_energy_saved_by_D_meV": 103}, {"atom": "C#1", "neighbours_Å": {"H#2": 1.073, "N#4": 1.472, "N#5": 1.474, "N#6": 1.479}, "principal_axes": [{"axis": "-0.59 -0.56 -0.57", "force_constant_eV/Å²": 57.9, "own_wavenumber_cm⁻¹": 1146, "quartiles_cm⁻¹": [690, 1150, 1190]}, {"axis": "0.11 -0.76 0.64", "force_constant_eV/Å²": 42.1, "own_wavenumber_cm⁻¹": 977, "quartiles_cm⁻¹": [600, 1080, 1160]}, {"axis": "-0.80 0.31 0.52", "force_constant_eV/Å²": 41.3, "own_wavenumber_cm⁻¹": 968, "quartiles_cm⁻¹": [610, 1080, 1170]}]}], "bonds_by_method_Å": {"C#1–H#2": {"r²SCAN": 1.073, "HSE06": 1.074, "PBEsol": 1.104, "RPBE": 1.086}}, "host_crystal": {"primitive_cell_Å": ["1.8049 -1.8049 0.0000", "-1.8049 0.0000 -1.8049", "1.8049 1.8049 0.0000"], "supercell_matrices": {"96 sites": [[2, -2, 0], [4, 3, 3], [-2, 1, 3]]}}, "run_times": ["r²SCAN relaxation, force constants and local modes, in VASP, in the small cell (97 atoms): 1,206 s on 16 vCPUs (Intel Xeon).", "HSE06 relaxation and displacements, in VASP, in the small cell (97 atoms): 776 s on 16 vCPUs (Intel Xeon).", "PBEsol relaxation and displacements, in VASP, in the small cell (97 atoms): 204 s on 16 vCPUs (AMD EPYC).", "RPBE relaxation and displacements, in VASP, in the small cell (97 atoms): 148 s on 16 vCPUs (Intel Xeon).", "r²SCAN single point at another spin, in VASP, in the small cell (97 atoms): 121 s on 16 vCPUs (AMD EPYC)."]}